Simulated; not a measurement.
{"formula": "Sr3NF3", "space_group": "Pm-3m", "property": "effective masses", "method": {"name": "r²SCAN without spin–orbit coupling or phonons, as the bare bands' conductivity masses, averaged over each edge's carriers at 300 K", "program": "The DFT code and BoltzTraP2 26.3.1", "known_error": "In our tests against HSE06 with spin–orbit coupling, r²SCAN's mean masses were 8% off for the electrons of 12 semiconductors and 13% off for the holes of nine, which were mostly too light."}, "notes": ["The distance to the next band is the least at one k-point, among the states within 0.1 eV of the edge.", "The remaining notes are on the crystal's structure and ground state.", "The gap in r²SCAN is typically 20 to 30% too narrow, by our tests."], "structure": {"cell": {"a": 5.144}, "sites": [["Sr", "3c", 0, 0.5, 0.5], ["N", "1b", 0.5, 0.5, 0.5], ["F", "3d", 0.5, 0, 0]], "relaxed_in": "r²SCAN", "starting_structure": "a guess, made by putting other elements into another crystal's structure, and relaxing or resizing it with learned potentials"}, "values": {"electron_mass_mₑ": 0.46, "electron_density_of_states_mass_mₑ": 0.44, "effective_density_of_conduction_states_at_300_K_per_cm3": 7.4e+18, "conduction_bottom_at": "Γ", "distance_to_the_next_conduction_band_eV": 0.57, "hole_mass_mₑ": 0.71, "hole_density_of_states_mass_mₑ": 1.7, "effective_density_of_valence_states_at_300_K_per_cm3": 5.7e+19, "valence_top_at": "Γ", "distance_to_the_next_valence_band_eV": 0.0}, "ground_state": {"method": "r²SCAN", "program": "dft", "energy_above_hull_meV_per_atom": 86, "magnetic_order": "none"}, "notes_on_the_results": {"notes": ["Three bands meet at the valence top, to within 5 meV."]}, "run_times": {"this_property": ["r²SCAN single point with band energies, 4 runs (7 atoms, 5×5×5 k-mesh): from 7 s (bands at 28 k-points) to 14 s (bands at 120 k-points) on 4 vCPUs (AMD EPYC), summing to 43 s.", "r²SCAN single point with band energies, 2 runs (7 atoms, 5×5×5 k-mesh, bands at 320 k-points): 6 to 7 s each on 16 vCPUs (AMD EPYC).", "BoltzTraP2, band interpolation and Boltzmann transport (7 atoms, 4 bands, 368 irreducible k-points): 16 s on 4 vCPUs (AMD EPYC).", "Together these used 7.4 vCPU-minutes."]}}